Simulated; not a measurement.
{"formula": "In3Al13S21", "space_group": "Cm", "property": "elastic stiffness", "method": {"name": "r²SCAN, from the stresses under strains of about 1% with the atoms relaxed, at 0 K", "program": "dft", "known_error": "In our tests of r²SCAN on semiconductors and insulators without moments, the bulk modulus was typically 6% from the measured one (167 crystals), and the shear modulus 4%, mostly too high (57)."}, "notes": ["The constants are the independent ones, in Voigt's notation, with x along a and y in the plane of a and b.", "The first three moduli are a polycrystal's, as Hill's means of Reuss's and Voigt's bounds, and they give the sound speeds and the Debye temperature. The hydrostatic bulk modulus is a single crystal's, in the limit of zero pressure. The minimum conductivity is Cahill's estimate of what vibrations alone would carry in the same solid fully disordered, at high temperature, and isn't the crystal's.", "An elastically stable crystal can still have unstable vibrations.", "The remaining notes are on the crystal's structure and ground state.", "The gap in r²SCAN is typically 20 to 30% too narrow, by our tests."], "values": {"bulk_modulus_GPa": 27.9, "shear_modulus_GPa": 19.7, "young_modulus_GPa": 47.8, "poisson_ratio": 0.21, "elastically_stable": true, "elastic_constants_GPa": {"C11": 57.6, "C12": 18.4, "C13": 9.4, "C22": 52.2, "C23": 9.7, "C33": 67.2, "C44": 17.4, "C55": 17.5, "C66": 19.6, "C15": -3.2, "C25": 2.5, "C35": -3.2, "C46": 1.7}, "density_g_per_cm3": 2.64, "hydrostatic_bulk_modulus_GPa": 27.9, "bulk_modulus_bounds_GPa": [27.9, 28.0], "shear_modulus_bounds_GPa": [19.2, 20.2], "universal_anisotropy_index": 0.27, "bulk_over_shear_modulus": 1.42, "young_moduli_along_x_y_z_GPa": [49.8, 44.8, 64.1], "linear_compressibilities_along_x_y_z_per_TPa": [11.5, 12.8, 11.5], "longitudinal_sound_speed_km_per_s": 4.54, "transverse_sound_speed_km_per_s": 2.73, "mean_sound_speed_km_per_s": 3.02, "debye_temperature_K": 315, "minimum_lattice_thermal_conductivity_W_per_m_K": 0.68}, "structure": {"cell": {"a": 25.414, "b": 14.998, "c": 9.304, "beta": 103.47}, "sites": [["In", "2a", 0, 0, 0], ["In", "2a", 0.0594, 0, 0.5129], ["In", "2a", 0.2755, 0, 0.5801], ["In", "2a", 0.3516, 0, 0.1586], ["In", "2a", 0.627, 0, 0.3152], ["In", "2a", 0.7593, 0, 0.9954], ["Al", "2a", 0.5812, 0, 0.8566], ["Al", "2a", 0.8884, 0, 0.5281], ["Al", "4b", 0.0116, 0.3713, 0.5149], ["Al", "4b", 0.0236, 0.2504, 0.1981], ["Al", "4b", 0.0851, 0.2662, 0.8666], ["Al", "4b", 0.1429, 0.2535, 0.5306], ["Al", "4b", 0.1546, 0.122, 0.1954], ["Al", "4b", 0.2043, 0.1243, 0.8536], ["Al", "4b", 0.2596, 0.3756, 0.5068], ["Al", "4b", 0.2723, 0.2489, 0.1971], ["Al", "4b", 0.3341, 0.254, 0.8647], ["Al", "4b", 0.389, 0.2656, 0.5297], ["Al", "4b", 0.4, 0.3727, 0.1883], ["Al", "4b", 0.453, 0.1267, 0.8539], ["S", "2a", 0.1133, 0, 0.2514], ["S", "2a", 0.2517, 0, 0.9193], ["S", "2a", 0.5005, 0, 0.9326], ["S", "2a", 0.5568, 0, 0.6022], ["S", "2a", 0.8081, 0, 0.603], ["S", "2a", 0.8665, 0, 0.2726], ["S", "4b", -0.0033, 0.3781, 0.274], ["S", "4b", 0.0055, 0.2525, 0.9404], ["S", "4b", 0.063, 0.2523, 0.6131], ["S", "4b", 0.116, 0.2445, 0.2762], ["S", "4b", 0.1269, 0.1331, 0.9401], ["S", "4b", 0.131, 0.3852, 0.9497], ["S", "4b", 0.18, 0.1229, 0.6085], ["S", "4b", 0.1849, 0.3815, 0.5916], ["S", "4b", 0.2415, 0.3764, 0.2614], ["S", "4b", 0.2437, 0.1213, 0.2714], ["S", "4b", 0.2544, 0.2478, 0.9407], ["S", "4b", 0.3105, 0.2534, 0.6079], ["S", "4b", 0.3659, 0.2479, 0.2782], ["S", "4b", 0.3703, 0.3827, 0.9462], ["S", "4b", 0.3759, 0.1237, 0.9218], ["S", "4b", 0.434, 0.1327, 0.6005], ["S", "4b", 0.4387, 0.3819, 0.6085], ["S", "4b", 0.4904, 0.3787, 0.2557]], "relaxed_in": "r²SCAN", "starting_structure": "a guess, made by putting other elements into another crystal's structure, and relaxing or resizing it with learned potentials"}, "ground_state": {"method": "r²SCAN", "program": "dft", "energy_above_hull_meV_per_atom": 7, "magnetic_order": "none"}, "run_times": {"this_property": ["r²SCAN relaxation in a fixed cell for the elastic constants, 9 runs (74 atoms, 12 k-points): from 37 s (1 step) to 7.8 min (8 steps) on 16 vCPUs (Intel Xeon), summing to 36 min."]}}